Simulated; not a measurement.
{"material": "F-43m CdS(110) on P4/nmm BaHCl(101)", "family": "junctions of semiconductors and insulators", "design": {"substrate": "BaHCl", "film": "CdS F-43m", "fit": 1}, "method": "One abrupt interface between two stoichiometric slabs in vacuum, at 0 K, with the film strained to the substrate. Indices are on the axes of each space group's standard setting. Each crystal was relaxed beforehand in r²SCAN+rVV10 in VASP. The learned potential PET-MAD ranked its faces and endings, and with D3 chose the arrangement, and but for magnetic metals and some other magnets set the film's thinning and inner displacements and each slab's far face, which DFT holds as they are. r²SCAN+rVV10 in our DFT code (PAW, 480 eV, dipole correction) relaxed up to 6 Å on each side of the interface, and the same atoms of each slab alone, for up to three pairs of endings. The values are those of the pair with the highest work of separation less the cost of its two cuts, which is the potential's less what the bare slabs gain in DFT. Band edges are those of the unstrained bulk crystals in HSE06, plus any spin–orbit shift from r²SCAN in VASP, lined up by the atoms' potentials in each slab's middle, and followed to the interface along any field there.", "check_against_measurements": {"summary": "The valence offsets were compared with published measurements on 103 pairs, whatever face was measured, and the conduction offsets on 40, many of them derived from measured gaps. They were 0.91 and 0.93 eV off (root mean square). Half of the valence offsets were within 0.38 eV, but 19 missed by over 1 eV, and the worst by 3.9 eV. Sorted afterwards, those with a face that is said to be made neutral by a partly filled plane, or with a warning of a field, did no better than predicting no change, and those with a gap of over 6 eV were about 1.2 eV off. The work and the dipole are unchecked. About a fifth of the library was added after this comparison: most of its magnets, ordered alloys and semimetals, every crystal of over 24 atoms, and those with Pr, Nd or a noble gas.", "properties": {"valence offset": {"bar": "missed, with a mean error in a change of 0.92 eV, against a bar of 0.35 and 1.76 for predicting no change", "least_change_taken_as_resolved": "0.95 eV"}, "conduction offset": {"bar": "missed, with a mean error in a change of 0.70 eV, against a bar of 0.35 and 1.42 for predicting no change", "least_change_taken_as_resolved": "0.95 eV"}}}, "known_limit": "Our DFT code often warns that a k-mesh, which is shifted off Γ, lacks the crystal's symmetry. For 107 bulk crystals with that warning, the HSE06 gaps were within 0.1 eV of VASP's. Its effect on the slabs is untested.", "warnings": ["Nothing tests how far the two crystals would react in time, or whether this interface could be grown. Other faces, endings or oxygen contents can give very different values."], "caution": "Some of these results are doubtful; see the notes after them.", "substrate": {"formula": "BaHCl", "space_group": "P4/nmm", "lattice_lengths_A": [4.369, 4.369, 7.188], "face": "(101)", "cells_in_the_ending": 1, "outer_planes_before_relaxing": "Cl, H at 0.6 Å, Ba at 1.3 Å, Ba at 1.7 Å", "on_the_relaxed_bare_face": "each element's outermost atom lies at a depth of 0.0 Å for Cl, 0.4 Å for H and 1.1 Å for Ba", "hse06_gap_eV": 4.43, "r2scan_rvv10_gap_without_spin_orbit_coupling_eV": 3.65, "spin_orbit_coupling_included": true, "bare_ionisation_energy_eV": 6.63, "bare_electron_affinity_eV": 2.2}, "film": {"formula": "CdS", "space_group": "F-43m", "lattice_lengths_A": [5.862, 5.862, 5.862], "face": "(110)", "cells_in_the_ending": 1, "outer_planes_before_relaxing": "CdS, CdS at 2.1 Å", "on_the_relaxed_bare_face": "each element's outermost atom lies at a depth of 0.0 Å for S and 0.6 Å for Cd", "note": "The lattice lengths are the unstrained crystal's, and the bare levels the strained film's.", "hse06_gap_eV": 2.11, "r2scan_rvv10_gap_without_spin_orbit_coupling_eV": 1.5, "spin_orbit_coupling_included": true, "bare_ionisation_energy_eV": 6.67, "bare_electron_affinity_eV": 4.56}, "fit": "6 cells of CdS(110) on 4 of BaHCl(101), with [1-10] along [10-1], in 147.0 Å² and 252 atoms; the film is strained by +1.5% and −0.6% in the plane and −0.3% along its normal", "values": {"valence_offset_eV": 0.72, "conduction_offset_eV": -1.6, "work_of_separation_J_per_m2": 0.63, "shortest_distance_across_A": 1.85, "interface_dipole_eV": 0.76, "alignment": "straddling (type I), with the lower conduction edge in CdS and the higher valence edge in CdS"}, "standard_errors": {}, "definitions": {"valence_offset_eV": "The film's valence edge less the substrate's.", "conduction_offset_eV": "The film's conduction edge less the substrate's.", "work_of_separation_J_per_m2": "The energy to part the interface into two relaxed slabs, with the film still strained.", "shortest_distance_across_A": "The shortest distance between an atom of the substrate and one of the film.", "interface_dipole_eV": "How far joining raises the film's levels against the substrate's, from where a common vacuum level puts them."}, "search": ["the learned potential PET-MAD, with D3's dispersion, relaxed 32 placings, and has a work of separation of 0.65 J/m² for this one", "BaHCl ends, before relaxing and in one cell of its face, in Cl, H at 0.6 Å, Ba at 1.3 Å, Ba at 1.7 Å", "CdS ends, before relaxing and in one cell of its face, in CdS, CdS at 2.1 Å"], "other_endings": [], "bonding": "shortest distance across 1.85 Å (Cd–H, the film's atom first); contacts within 1.17 times their covalent radii and 0.7 Å of both atoms' shortest: Cd–H 2.0 per nm² at 1.85–1.87 Å, Cd–Cl 2.0 per nm² at 2.70–2.84 Å, S–Ba 4.8 per nm² at 3.00–3.58 Å", "structure": {"cell_A": [[0.0, 8.411, 0.0], [-17.476, 0.0, 0.0], [0.0, 0.0, 53.76]], "symbols": "Cl H Ba Ba H Cl Cl H Ba Ba H Cl Cl H Ba Ba H Cl Cl H Ba Ba H Cl Cl H Ba Ba H Cl Cl H Ba Ba H Cl Cl H Ba Ba H Cl Cl H Ba Ba H Cl Cl H Ba Ba H Cl Cl H Ba Ba H Cl Cl H Ba Ba H Cl Cl H Ba Ba H Cl Cl H Ba Ba H Cl Cl H Ba Ba H Cl Cl H Ba Ba H Cl Cl H Ba Ba H Cl Cl H Ba Ba H Cl Cl H Ba Ba H Cl Cl H Ba Ba H Cl Cl H Ba Ba H Cl Cd S Cd S Cd S Cd S Cd S Cd S Cd S Cd S Cd S Cd S Cd S Cd S Cd S Cd S Cd S Cd S Cd S Cd S Cd S Cd S Cd S Cd S Cd S Cd S Cd S Cd S Cd S Cd S Cd S Cd S Cd S Cd S Cd S Cd S Cd S Cd S Cd S Cd S Cd S Cd S Cd S Cd S Cd S Cd S Cd S Cd S Cd S Cd S Cd S Cd S Cd S Cd S Cd S Cd S Cd S Cd S Cd S Cd S Cd S Cd S Cd S Cd S Cd S Cd S Cd S Cd S", "substrate_atoms": 120, "positions_from_the_learned_potential_A": [[-10.92, 3.29, 6.83], [-10.92, 6.68, 7.24], [-13.1, 5.27, 7.96], [-10.92, 0.63, 8.42], [-13.11, 7.77, 9.05], [-13.11, 2.58, 9.79], [-10.92, 5.64, 10.41], [-10.92, 0.45, 11.03], [-13.11, 7.59, 11.79], [-10.92, 2.88, 12.11], [-13.11, 1.6, 12.89], [-13.11, 4.87, 13.46], [-10.92, 7.88, 14.19], [-10.92, 2.74, 14.76], [-13.11, 1.46, 15.54], [-10.92, 5.15, 15.85], [-13.11, 3.87, 16.62], [-13.11, 7.14, 17.2], [-10.92, 1.74, 17.92], [-10.92, 5.01, 18.49], [-13.11, 3.73, 19.27], [-10.92, 7.34, 19.7], [-13.13, 6.12, 20.33], [-13.1, 0.84, 20.99], [-10.8, 4.23, 21.44], [-10.93, 7.19, 22.46], [-13.28, 5.97, 23.02], [-10.95, 1.1, 23.59], [-14.01, 8.08, 24.44], [-13.01, 3.1, 23.55], [-6.55, 3.29, 6.83], [-6.55, 6.68, 7.24], [-8.73, 5.27, 7.96], [-6.55, 0.63, 8.42], [-8.74, 7.77, 9.05], [-8.74, 2.58, 9.79], [-6.55, 5.64, 10.41], [-6.55, 0.45, 11.03], [-8.74, 7.59, 11.79], [-6.55, 2.88, 12.11], [-8.74, 1.6, 12.89], [-8.74, 4.87, 13.46], [-6.55, 7.88, 14.19], [-6.55, 2.74, 14.76], [-8.74, 1.46, 15.54], [-6.55, 5.15, 15.85], [-8.74, 3.87, 16.62], [-8.74, 7.14, 17.2], [-6.55, 1.74, 17.92], [-6.55, 5.01, 18.49], [-8.74, 3.73, 19.27], [-6.55, 7.42, 19.67], [-8.66, 6.17, 20.42], [-8.73, 0.96, 21.1], [-6.5, 4.1, 21.65], [-6.49, 7.34, 22.49], [-8.72, 5.95, 23.1], [-6.49, 1.48, 23.4], [-8.74, 8.19, 24.53], [-8.91, 3.19, 24.31], [-2.18, 3.29, 6.83], [-2.18, 6.68, 7.24], [-4.36, 5.27, 7.96], [-2.18, 0.63, 8.42], [-4.37, 7.77, 9.05], [-4.37, 2.58, 9.79], [-2.18, 5.64, 10.41], [-2.18, 0.45, 11.03], [-4.37, 7.59, 11.79], [-2.18, 2.88, 12.11], [-4.37, 1.6, 12.89], [-4.37, 4.87, 13.46], [-2.18, 7.88, 14.19], [-2.18, 2.74, 14.76], [-4.37, 1.46, 15.54], [-2.18, 5.15, 15.85], [-4.37, 3.87, 16.62], [-4.37, 7.14, 17.2], [-2.18, 1.74, 17.92], [-2.18, 5.01, 18.49], [-4.37, 3.73, 19.27], [-2.2, 7.38, 19.61], [-4.38, 6.14, 20.44], [-4.39, 1.01, 20.99], [-2.15, 4.1, 21.6], [-2.27, 7.28, 22.27], [-4.33, 5.99, 23.23], [-2.05, 1.33, 23.16], [-3.55, 8.15, 24.69], [-4.05, 3.25, 24.48], [-15.28, 3.29, 6.83], [-15.29, 6.68, 7.24], [-17.47, 5.27, 7.96], [-15.29, 0.63, 8.42], [-17.48, 7.77, 9.05], [-17.47, 2.58, 9.79], [-15.29, 5.64, 10.41], [-15.29, 0.45, 11.03], [-17.47, 7.59, 11.79], [-15.29, 2.88, 12.11], [0.0, 1.6, 12.89], [0.0, 4.87, 13.46], [-15.29, 7.88, 14.19], [-15.29, 2.74, 14.76], [0.0, 1.46, 15.54], [-15.29, 5.15, 15.85], [0.0, 3.87, 16.62], [0.0, 7.14, 17.2], [-15.29, 1.74, 17.92], [-15.29, 5.01, 18.49], [0.0, 3.73, 19.27], [-15.3, 7.39, 19.61], [-0.04, 6.17, 20.31], [-0.01, 1.02, 20.81], [-15.42, 4.06, 21.43], [-15.37, 7.32, 22.22], [-17.47, 6.04, 23.04], [-15.53, 1.45, 23.4], [-0.04, 0.01, 23.68], [-15.58, 4.51, 24.83], [-7.58, 7.92, 46.3], [-6.47, 1.62, 46.93], [-5.08, 1.61, 44.85], [-3.66, 7.92, 44.69], [-7.98, 7.91, 42.63], [-6.55, 1.6, 42.71], [-5.11, 1.59, 40.62], [-3.68, 7.9, 40.62], [-8.03, 7.9, 38.55], [-6.59, 1.59, 38.55], [-5.11, 1.59, 36.48], [-3.68, 7.9, 36.48], [-8.03, 7.9, 34.42], [-6.59, 1.59, 34.42], [-5.11, 1.59, 32.35], [-3.68, 7.9, 32.35], [-7.96, 7.88, 30.37], [-6.63, 1.62, 30.36], [-5.02, 1.58, 28.44], [-3.66, 7.9, 28.36], [-8.03, 7.96, 26.26], [-6.46, 1.51, 26.39], [-1.76, 7.92, 46.3], [-0.64, 1.62, 46.93], [-16.73, 1.61, 44.85], [-15.31, 7.92, 44.69], [-2.16, 7.91, 42.63], [-0.73, 1.6, 42.71], [-16.76, 1.59, 40.62], [-15.33, 7.9, 40.62], [-2.2, 7.9, 38.55], [-0.77, 1.59, 38.55], [-16.76, 1.59, 36.48], [-15.33, 7.9, 36.48], [-2.2, 7.9, 34.42], [-0.77, 1.59, 34.42], [-16.76, 1.59, 32.35], [-15.33, 7.9, 32.35], [-2.09, 7.87, 30.37], [-0.72, 1.6, 30.22], [-16.74, 1.59, 28.1], [-15.33, 7.87, 28.07], [-2.43, 8.03, 26.19], [-0.78, 1.65, 26.02], [-13.41, 7.92, 46.3], [-12.29, 1.62, 46.93], [-10.91, 1.61, 44.85], [-9.49, 7.92, 44.69], [-13.81, 7.91, 42.63], [-12.38, 1.6, 42.71], [-10.94, 1.59, 40.62], [-9.5, 7.9, 40.62], [-13.85, 7.9, 38.55], [-12.42, 1.59, 38.55], [-10.94, 1.59, 36.48], [-9.5, 7.9, 36.48], [-13.85, 7.9, 34.42], [-12.42, 1.59, 34.42], [-10.94, 1.59, 32.35], [-9.5, 7.9, 32.35], [-13.92, 7.88, 30.24], [-12.47, 1.57, 30.34], [-10.82, 1.59, 28.44], [-9.43, 7.88, 28.3], [-13.58, 7.91, 26.25], [-12.21, 1.62, 26.39], [-7.58, 3.72, 46.3], [-6.47, 5.82, 46.93], [-5.08, 5.82, 44.85], [-3.66, 3.72, 44.69], [-7.98, 3.7, 42.63], [-6.55, 5.81, 42.71], [-5.11, 5.79, 40.62], [-3.68, 3.69, 40.62], [-8.03, 3.69, 38.55], [-6.59, 5.79, 38.55], [-5.11, 5.79, 36.48], [-3.68, 3.69, 36.48], [-8.03, 3.69, 34.42], [-6.59, 5.79, 34.42], [-5.11, 5.79, 32.35], [-3.68, 3.69, 32.35], [-7.97, 3.76, 30.38], [-6.53, 5.82, 30.23], [-5.17, 5.9, 28.07], [-3.77, 3.77, 28.37], [-7.62, 3.7, 26.64], [-6.53, 5.85, 25.87], [-1.76, 3.72, 46.3], [-0.64, 5.82, 46.93], [-16.73, 5.82, 44.85], [-15.31, 3.72, 44.69], [-2.16, 3.7, 42.63], [-0.73, 5.81, 42.71], [-16.76, 5.79, 40.62], [-15.33, 3.69, 40.62], [-2.2, 3.69, 38.55], [-0.77, 5.79, 38.55], [-16.76, 5.79, 36.48], [-15.33, 3.69, 36.48], [-2.2, 3.69, 34.42], [-0.77, 5.79, 34.42], [-16.76, 5.79, 32.35], [-15.33, 3.69, 32.35], [-2.13, 3.73, 30.36], [-0.66, 5.8, 30.19], [-16.84, 5.79, 27.95], [-15.32, 3.72, 28.2], [-2.1, 3.68, 26.55], [-1.08, 5.88, 26.03], [-13.41, 3.72, 46.3], [-12.29, 5.82, 46.93], [-10.91, 5.82, 44.85], [-9.49, 3.72, 44.69], [-13.81, 3.7, 42.63], [-12.38, 5.81, 42.71], [-10.94, 5.79, 40.62], [-9.5, 3.69, 40.62], [-13.85, 3.69, 38.55], [-12.42, 5.79, 38.55], [-10.94, 5.79, 36.48], [-9.5, 3.69, 36.48], [-13.85, 3.69, 34.42], [-12.42, 5.79, 34.42], [-10.94, 5.79, 32.35], [-9.5, 3.69, 32.35], [-13.88, 3.7, 30.29], [-12.42, 5.8, 30.25], [-10.91, 5.82, 28.22], [-9.45, 3.74, 28.32], [-13.47, 3.8, 26.46], [-12.07, 5.86, 25.97]], "relaxed_positions_A": [[-10.92, 3.29, 6.83], [-10.92, 6.68, 7.24], [-13.1, 5.27, 7.96], [-10.92, 0.63, 8.42], [-13.11, 7.77, 9.05], [-13.11, 2.58, 9.79], [-10.92, 5.64, 10.41], [-10.92, 0.45, 11.03], [-13.11, 7.59, 11.79], [-10.92, 2.88, 12.11], [-13.11, 1.6, 12.89], [-13.11, 4.87, 13.46], [-10.92, 7.88, 14.19], [-10.92, 2.74, 14.76], [-13.11, 1.46, 15.54], [-10.92, 5.15, 15.85], [-13.11, 3.87, 16.62], [-13.11, 7.14, 17.2], [-10.92, 1.74, 17.92], [-10.92, 5.01, 18.49], [-13.11, 3.73, 19.27], [-10.93, 7.37, 19.66], [-13.12, 6.12, 20.34], [-13.09, 0.87, 21.01], [-10.81, 4.15, 21.48], [-10.94, 7.21, 22.45], [-13.28, 5.97, 22.99], [-10.93, 1.18, 23.49], [-14.14, 8.03, 24.47], [-13.05, 3.1, 23.6], [-6.55, 3.29, 6.83], [-6.55, 6.68, 7.24], [-8.73, 5.27, 7.96], [-6.55, 0.63, 8.42], [-8.74, 7.77, 9.05], [-8.74, 2.58, 9.79], [-6.55, 5.64, 10.41], [-6.55, 0.45, 11.03], [-8.74, 7.59, 11.79], [-6.55, 2.88, 12.11], [-8.74, 1.6, 12.89], [-8.74, 4.87, 13.46], [-6.55, 7.88, 14.19], [-6.55, 2.74, 14.76], [-8.74, 1.46, 15.54], [-6.55, 5.15, 15.85], [-8.74, 3.87, 16.62], [-8.74, 7.14, 17.2], [-6.55, 1.74, 17.92], [-6.55, 5.01, 18.49], [-8.74, 3.73, 19.27], [-6.54, 7.42, 19.65], [-8.67, 6.17, 20.41], [-8.7, 0.95, 21.11], [-6.5, 4.09, 21.67], [-6.49, 7.35, 22.49], [-8.72, 5.96, 23.06], [-6.46, 1.47, 23.4], [-8.75, 8.2, 24.54], [-8.89, 3.21, 24.32], [-2.18, 3.29, 6.83], [-2.18, 6.68, 7.24], [-4.36, 5.27, 7.96], [-2.18, 0.63, 8.42], [-4.37, 7.77, 9.05], [-4.37, 2.58, 9.79], [-2.18, 5.64, 10.41], [-2.18, 0.45, 11.03], [-4.37, 7.59, 11.79], [-2.18, 2.88, 12.11], [-4.37, 1.6, 12.89], [-4.37, 4.87, 13.46], [-2.18, 7.88, 14.19], [-2.18, 2.74, 14.76], [-4.37, 1.46, 15.54], [-2.18, 5.15, 15.85], [-4.37, 3.87, 16.62], [-4.37, 7.14, 17.2], [-2.18, 1.74, 17.92], [-2.18, 5.01, 18.49], [-4.37, 3.73, 19.27], [-2.2, 7.39, 19.59], [-4.38, 6.15, 20.45], [-4.39, 1.01, 21.02], [-2.13, 4.09, 21.63], [-2.27, 7.29, 22.28], [-4.33, 5.98, 23.19], [-2.04, 1.34, 23.15], [-3.55, 8.17, 24.7], [-4.05, 3.25, 24.51], [-15.28, 3.29, 6.83], [-15.29, 6.68, 7.24], [-17.47, 5.27, 7.96], [-15.29, 0.63, 8.42], [-17.48, 7.77, 9.05], [-17.47, 2.58, 9.79], [-15.29, 5.64, 10.41], [-15.29, 0.45, 11.03], [-17.47, 7.59, 11.79], [-15.29, 2.88, 12.11], [0.0, 1.6, 12.89], [0.0, 4.87, 13.46], [-15.29, 7.88, 14.19], [-15.29, 2.74, 14.76], [0.0, 1.46, 15.54], [-15.29, 5.15, 15.85], [0.0, 3.87, 16.62], [0.0, 7.14, 17.2], [-15.29, 1.74, 17.92], [-15.29, 5.01, 18.49], [0.0, 3.73, 19.27], [-15.3, 7.4, 19.58], [-0.04, 6.18, 20.31], [-0.01, 1.01, 20.81], [-15.42, 4.06, 21.44], [-15.36, 7.36, 22.22], [-17.46, 6.06, 23.02], [-15.55, 1.47, 23.34], [-0.05, -0.0, 23.68], [-15.64, 4.46, 24.84], [-7.57, 7.94, 46.32], [-6.45, 1.63, 46.96], [-5.07, 1.62, 44.87], [-3.65, 7.93, 44.71], [-7.97, 7.92, 42.65], [-6.54, 1.61, 42.73], [-5.1, 1.6, 40.64], [-3.66, 7.91, 40.64], [-8.01, 7.91, 38.57], [-6.58, 1.6, 38.57], [-5.1, 1.6, 36.51], [-3.66, 7.91, 36.5], [-8.01, 7.91, 34.44], [-6.58, 1.6, 34.44], [-5.1, 1.6, 32.37], [-3.66, 7.91, 32.37], [-7.96, 7.89, 30.37], [-6.62, 1.62, 30.39], [-5.02, 1.59, 28.44], [-3.66, 7.91, 28.37], [-8.04, 7.96, 26.26], [-6.47, 1.52, 26.4], [-1.74, 7.94, 46.32], [-0.63, 1.63, 46.96], [-16.72, 1.62, 44.87], [-15.3, 7.93, 44.71], [-2.14, 7.92, 42.65], [-0.71, 1.61, 42.73], [-16.75, 1.6, 40.64], [-15.31, 7.91, 40.64], [-2.18, 7.91, 38.57], [-0.75, 1.6, 38.57], [-16.75, 1.6, 36.51], [-15.31, 7.91, 36.5], [-2.18, 7.91, 34.44], [-0.75, 1.6, 34.44], [-16.75, 1.6, 32.37], [-15.31, 7.91, 32.37], [-2.08, 7.87, 30.37], [-0.71, 1.61, 30.25], [-16.75, 1.59, 28.12], [-15.33, 7.87, 28.1], [-2.43, 8.05, 26.2], [-0.79, 1.66, 26.03], [-13.4, 7.94, 46.32], [-12.28, 1.63, 46.96], [-10.89, 1.62, 44.87], [-9.47, 7.93, 44.71], [-13.79, 7.92, 42.65], [-12.36, 1.61, 42.73], [-10.92, 1.6, 40.64], [-9.49, 7.91, 40.64], [-13.84, 7.91, 38.57], [-12.4, 1.6, 38.57], [-10.92, 1.6, 36.51], [-9.49, 7.91, 36.5], [-13.84, 7.91, 34.44], [-12.4, 1.6, 34.44], [-10.92, 1.6, 32.37], [-9.49, 7.91, 32.37], [-13.91, 7.89, 30.24], [-12.46, 1.58, 30.36], [-10.81, 1.58, 28.43], [-9.44, 7.87, 28.32], [-13.6, 7.89, 26.24], [-12.18, 1.57, 26.36], [-7.57, 3.73, 46.32], [-6.45, 5.83, 46.96], [-5.07, 5.83, 44.87], [-3.65, 3.73, 44.71], [-7.97, 3.71, 42.65], [-6.54, 5.82, 42.73], [-5.1, 5.81, 40.64], [-3.66, 3.7, 40.64], [-8.01, 3.7, 38.57], [-6.58, 5.81, 38.57], [-5.1, 5.81, 36.51], [-3.66, 3.7, 36.5], [-8.01, 3.7, 34.44], [-6.58, 5.81, 34.44], [-5.1, 5.81, 32.37], [-3.66, 3.7, 32.37], [-7.97, 3.76, 30.38], [-6.52, 5.82, 30.26], [-5.17, 5.9, 28.09], [-3.77, 3.78, 28.39], [-7.62, 3.72, 26.65], [-6.53, 5.87, 25.89], [-1.74, 3.73, 46.32], [-0.63, 5.83, 46.96], [-16.72, 5.83, 44.87], [-15.3, 3.73, 44.71], [-2.14, 3.71, 42.65], [-0.71, 5.82, 42.73], [-16.75, 5.81, 40.64], [-15.31, 3.7, 40.64], [-2.18, 3.7, 38.57], [-0.75, 5.81, 38.57], [-16.75, 5.81, 36.51], [-15.31, 3.7, 36.5], [-2.18, 3.7, 34.44], [-0.75, 5.81, 34.44], [-16.75, 5.81, 32.37], [-15.31, 3.7, 32.37], [-2.12, 3.74, 30.36], [-0.65, 5.79, 30.21], [-16.83, 5.78, 27.93], [-15.31, 3.71, 28.21], [-2.12, 3.69, 26.54], [-1.09, 5.9, 26.03], [-13.4, 3.73, 46.32], [-12.28, 5.83, 46.96], [-10.89, 5.83, 44.87], [-9.47, 3.73, 44.71], [-13.79, 3.71, 42.65], [-12.36, 5.82, 42.73], [-10.92, 5.81, 40.64], [-9.49, 3.7, 40.64], [-13.84, 3.7, 38.57], [-12.4, 5.81, 38.57], [-10.92, 5.81, 36.51], [-9.49, 3.7, 36.5], [-13.84, 3.7, 34.44], [-12.4, 5.81, 34.44], [-10.92, 5.81, 32.37], [-9.49, 3.7, 32.37], [-13.87, 3.7, 30.3], [-12.42, 5.81, 30.29], [-10.93, 5.82, 28.24], [-9.45, 3.74, 28.33], [-13.47, 3.75, 26.43], [-12.08, 5.84, 25.99]], "largest_force_eV_per_A": 0.075}, "notes_on_the_results": {"warnings": ["The joined cell has rearranged, moving an atom of Cl in BaHCl by 2.2 Å, and another search could end elsewhere."]}, "run_times": ["structure search with the learned potential PET-MAD and D3 (252 atoms): 520 s on 16 vCPUs (AMD EPYC).", "r²SCAN+rVV10 potentials and edges of a bulk crystal in our DFT code, 2 runs (2 to 6 atoms): 5 to 13 s each on 16 vCPUs (AMD EPYC, Intel Xeon).", "HSE06 band edges of a bulk crystal in our DFT code, 2 runs (2 to 6 atoms): 6 to 7 s each on 16 vCPUs (AMD EPYC, Intel Xeon).", "r²SCAN+rVV10 relaxation of a slab in our DFT code, 3 runs (120 to 252 atoms): 133 to 3,424 s each on 16 vCPUs (Intel Xeon).", "r²SCAN+rVV10 single point of a slab in our DFT code (252 atoms): 288 s on 60 vCPUs (Intel Xeon).", "r²SCAN+rVV10 single point of a slab in our DFT code, 2 runs (120 to 132 atoms): 105 to 475 s each on 16 vCPUs (Intel Xeon)."]}